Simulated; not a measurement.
{"reaction": "MoF6 + C6H5OH → Mo(OC6H5)F5 + HF", "site": "C6H5OH stands for a phenolic hydroxyl. The surface is an oxidised carbon mask, or a resist.", "what": "Exchange. It breaks Mo–F and H–O, and makes Mo–O and H–F.", "about": "In area-selective deposition, unwanted growth often starts at a few sites or flaws of the surface that should stay bare. This is one first reaction at such a site, of a precursor, a fragment of one, an inhibitor, a co-reactant or a by-product. The second reactant is a small molecule that stands for one site of a surface, and its other groups only cap the bonds that would go on into the solid. It's free in the gas, so it lacks the solid's stiffness, crowding and neighbouring sites, and a cap that bends round and binds can set a value or a trend. Each molecule is taken as a monomer, though some dimerise, as many of Al's do. The entropies and rates are those of two free molecules, so they don't give a chance of sticking to a surface. The reaction was listed by rule, so the same pair may react faster in another way, and its molecules may never have been made. A complex may be held by a cap, and needn't be the lowest. Formulas show which atoms were joined at the start, and no multiple bonds.", "method": {"program": "PySCF 2.15.1, in Gaussian basis sets with density fitting. Elements beyond Kr have scalar-relativistic core potentials, and lighter ones no relativity.", "search": "The learned potential OrbMol-v2 searched each molecule's shapes, conformers and spins. It sought the path from random guesses with the bonds half made, and by drawing the free molecules together, and followed each saddle down on both sides. Isomers of one complex are taken to interconvert freely.", "structures": "The lowest few forms of each molecule and the lowest path's saddles were relaxed in ωB97X-D3(BJ), in def2-TZVP with def2-SVP on C and H. So were that path's intermediates, and the reactants' complex and the deepest one where the potential binds them by over 34 kJ/mol, in one whole spin. That functional also gave the harmonic vibrations (by finite differences), the dipoles, the Mayer bond orders and the Hirshfeld charges, whose free atoms are spherical, spin-restricted Hartree–Fock ones.", "energies": "Single points on those structures in def2-TZVPD, with no counterpoise correction. ωB97M-V is the main method, and each molecule has the spin that is lowest in it. Open shells are unrestricted, and so is a singlet saddle, pair's complex or molecule with a partly filled d shell, where ωB97X-D3(BJ) finds that lower. Those states were tested for stability only in that functional, from which the others start. The d⁰ molecules of Cr, Ru and Os were tested too, unless a doubt says otherwise, but are taken as open shells only where all four functionals prefer that by 8 kJ/mol or more, since exact exchange favours it. Other singlet molecules are restricted and untested. r²SCAN has no exact exchange, and usually puts barriers too low. Spin–orbit coupling is left out, but for the levels of free O, OH and halogen atoms, which are from separate first-order PBE0 runs in our DFT code.", "thermal_terms": "Ideal gases at 1 bar, of rigid rotors with unscaled harmonic vibrations, each in one conformer. The entropy of modes under about 100 cm⁻¹ is damped by Grimme's formula. All the methods share these terms.", "rates": "Transition-state theory from the free reactants over each saddle, with Eckart's tunnelling. That is in series with their meeting, as hard spheres 5 Å across, and with the products' parting, by detailed balance with such a meeting (or for a single product, with its falling apart at kT/h). They're forward rates, in the limit of high pressure, with any complex in a steady state. An error of 10 kJ/mol changes one eightfold at 300 °C. The shared entropies' error can be tenfold too, and isn't in the spread."}, "known_errors": ["Against measurements on small molecules, ωB97M-V missed three of our five marks. Its reaction enthalpies are off by 7 kJ/mol on average (8%) in 27 cases with no transition metal, which passed, and by 20 (24%) in 14 with one, which missed. Its 16 rates of abstraction are off threefold on average, which passed. Its 12 other rates are off twentyfold, and their changes between like cases by 106%, which missed. The worst are its only two of transition metals: Ti(NMe2)4 with NH3 is ten million times too slow, for no known reason, and Fe(CO)4 with H2, which changes spin, 20,000 times too fast. Its 20 activation energies are off by 7 kJ/mol (42%), which missed. In that order CCSD(T), which lacks that Ti case, is off by 6%, 16%, elevenfold, eightfold and 21%. Four more cases have no calculated rate. Nearly all the rates are of silanes and germanes, and none is of Mo, W, Ru, Rh or Ir, nor of an exchange between centres, a silylation, an addition to an oxo or a transfer of O.", "In 47 random cases with a rate, most of them small, a separate search from other random starts gave one over ten times higher in 1 (2%), by 300,000 times, and over ten times lower in 2.", "DFT refines only the potential's lowest saddle for a stage, unless that fails. ", "No site's model was checked against a measurement on a surface. So a small difference between two sites may be chance."], "molecules": {"MoF6": {"spin": "singlet", "reacting_bonds": ["Mo–F 1.82 Å, order 0.97"], "charges_e": ["Mo +1.15"], "dipole_D": 0.0, "symmetry_number": 24}, "C6H5OH": {"spin": "singlet", "reacting_bonds": ["H–O 0.96 Å, order 0.96"], "dipole_D": 1.35, "symmetry_number": 1}, "Mo(OC6H5)F5": {"spin": "singlet", "reacting_bonds": ["Mo–O 1.80 Å, order 1.08"], "charges_e": ["Mo +1.08"], "dipole_D": 5.6, "symmetry_number": 1}, "HF": {"spin": "singlet", "reacting_bonds": ["H–F 0.93 Å, order 0.97"], "dipole_D": 1.9, "symmetry_number": 1}}, "reaction_enthalpy_at_298_K_kJ_mol": {"ωB97M-V": -17.1, "PW6B95-D3(BJ)": -33.9, "PBE0-D3(BJ)": -29.2, "r²SCAN-D4": -22.0, "range": "16.8 kJ/mol, 66% of their mean size", "signs": "agree"}, "of_which_zero_point_kJ_mol": -6.9, "reaction_entropy_at_298_K_J_mol_K": -15.6, "ωB97M-V_reaction_free_energy_at_1_bar_kJ_mol": {"100 °C": -10.5, "200 °C": -8.0, "300 °C": -5.5, "400 °C": -3.0}, "paths": [{"whole_spin": "singlet", "tries": 160, "path": "The lowest found. A lower one may exist.", "stages": [{"saddle_between": "the reactants' complex and the products' complex, by descents on the potential, whose saddle is like this one", "imaginary_mode_cm-1": "357i", "enthalpy_over_the_free_reactants_at_298_K_kJ_mol": {"ωB97M-V": 52.1, "PW6B95-D3(BJ)": 48.4, "PBE0-D3(BJ)": 50.5, "r²SCAN-D4": 38.6, "range": "13.5 kJ/mol, 28% of their mean size", "signs": "agree"}, "of_which_zero_point_kJ_mol": -1.9, "entropy_at_298_K_J_mol_K": -177.4, "parting": ["Mo–F 2.23 Å, order 0.47", "H–O 1.28 Å, order 0.34"], "forming": ["Mo–O 2.06 Å, order 0.71", "H–F 1.08 Å, order 0.60"], "charge_on_the_first_reactants_atoms_e": -0.06, "structure_Å": "Mo 0.00 0.00 0.00; F -1.76 0.44 0.11; F -1.06 -1.37 -1.40; F 0.29 0.75 -1.62; F 0.13 1.69 0.68; F -0.50 -1.36 1.11; F 1.55 -0.07 0.98; O 1.10 -1.47 -0.95; H -0.06 -1.75 -1.44; C 1.89 -2.40 -0.32; C 3.26 -2.13 -0.19; H 3.66 -1.19 -0.57; C 4.08 -3.08 0.42; H 5.15 -2.89 0.52; C 3.54 -4.28 0.89; H 4.18 -5.03 1.36; C 2.17 -4.54 0.75; H 1.75 -5.47 1.12; C 1.34 -3.59 0.15; H 0.27 -3.77 0.04"}]}], "rates": {"°C": [100, 200, 300, 400], "log10_rate_constant_cm3_per_molecule_and_s": {"ωB97M-V": [-23.0, -21.4, -20.4, -19.6], "PW6B95-D3(BJ)": [-22.5, -21.0, -20.0, -19.3], "PBE0-D3(BJ)": [-22.8, -21.3, -20.2, -19.5], "r²SCAN-D4": [-21.2, -19.9, -19.1, -18.5], "range": [1.8, 1.5, 1.3, 1.1]}, "ωB97M-V_log10_chance_per_collision": [-13.5, -11.9, -10.9, -10.1], "ωB97M-V_limited_at_300_°C_by": "a saddle", "ωB97M-V_tunnelling_factor_at_the_highest_saddle": [1.1, 1.1, 1.0, 1.0]}, "run_times": ["search over shapes, conformers and spins, with the learned potential OrbMol-v2, 4 runs (2 to 18 atoms): 12 to 135 s each on 4 vCPUs (AMD EPYC).", "ωB97X-D3(BJ) relaxations and vibrations, and single points in four functionals, in PySCF (7 atoms): 222 s on 8 vCPUs (Intel Xeon).", "ωB97X-D3(BJ) relaxations and vibrations, and single points in four functionals, in PySCF, 2 runs (2 to 13 atoms): 10 to 454 s each on 4 vCPUs (AMD EPYC, Intel Xeon).", "ωB97X-D3(BJ) relaxations and vibrations, and single points in four functionals, in PySCF (18 atoms): 3,782 s on 16 vCPUs (Intel Xeon).", "search for a reaction's path, with the learned potential OrbMol-v2, 2 runs (20 atoms): 635 to 895 s each on 16 vCPUs (AMD EPYC).", "ωB97X-D3(BJ) saddle search and vibrations, and single points in four functionals, in PySCF (20 atoms): 1,897 s on 16 vCPUs (AMD EPYC)."]}